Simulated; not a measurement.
{"formula": "Sr2Gd2Ge2O", "space_group": "I4/mmm", "property": "Bader charges", "method": {"name": "r²SCAN, with Bader's analysis of the density", "program": "our DFT code", "known_error": "In our tests on over 100 crystals, our DFT code's and VASP's mean charges of an element differed by 0.01 e in the median, and by about 0.3 e at most, in perchlorates, where our DFT code's match a calculation with all the electrons."}, "notes": ["A Bader charge is not an oxidation state: in a salt it's usually smaller, and in an alloy it also counts how the atoms share the space.", "Our own script averages the atoms' charges, and gives any maximum of the density on a bond between two like atoms of a non-metal or metalloid to those atoms.", "Electrons between the atoms, as in an electride, count as an atom's unless the density has a maximum there.", "The remaining notes are on the crystal's structure and ground state.", "r²SCAN can choose the wrong magnetic order in a metal."], "caution": "The crystal's structure or ground state is in some doubt; see the notes after the results.", "structure": {"cell": {"a": 4.7, "c": 16.521}, "sites": [["Sr", "4e", 0, 0, 0.1764], ["Gd", "4c", 0, 0.5, 0], ["Ge", "4e", 0, 0, 0.376], ["O", "2a", 0, 0, 0]], "relaxed_in": "r²SCAN", "starting_structure": "a guess, made by putting other elements into another crystal's structure, and relaxing or resizing it with learned potentials"}, "values": {"mean_charges_e": {"Sr": 1.37, "Gd": 1.54, "Ge": -2.18, "O": -1.46}, "mean_basin_volumes_Å3": {"Sr": 22.1, "Gd": 18.1, "Ge": 44.1, "O": 13.8}}, "ground_state": {"method": "r²SCAN", "program": "our DFT code", "energy_above_hull_meV_per_atom": 0, "magnetic_order": "ferromagnetic", "kind_of_order_is_decided_in_this_method": false}, "notes_on_the_results": {"notes": ["The remaining notes are on the crystal's structure and ground state.", "The magnetic order is undecided, since the lowest states are too close to rank with confidence."]}, "run_times": {"this_property": ["Our DFT code, r²SCAN single point with Bader charges (7 atoms, 576 k-points, spin-polarised): 2.6 min on 4 vCPUs (Intel Xeon)."]}}